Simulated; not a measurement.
{"material": "I-43d Sc₄C₃(100) on Ia-3 Ho₂O₃(100)", "family": "junctions of semiconductors and insulators", "design": {"substrate": "Ho2O3", "film": "Sc4C3", "fit": 1}, "method": "One abrupt interface between two stoichiometric slabs in vacuum, at 0 K, with the film strained to the substrate. Indices are on the axes of each space group's standard setting. Each crystal was relaxed beforehand in r²SCAN+rVV10 in VASP. The learned potential PET-MAD ranked its faces and endings, and with D3 chose the arrangement, and but for magnetic metals and some other magnets set the film's thinning and inner displacements and each slab's far face, which DFT holds as they are. r²SCAN+rVV10 in our DFT code (PAW, 480 eV, dipole correction) relaxed up to 6 Å on each side of the interface, and the same atoms of each slab alone, for up to three pairs of endings. The values are those of the pair with the highest work of separation less the cost of its two cuts, which is the potential's less what the bare slabs gain in DFT. Band edges are those of the unstrained bulk crystals in HSE06, plus any spin–orbit shift from r²SCAN in VASP, lined up by the atoms' potentials in each slab's middle, and followed to the interface along any field there.", "check_against_measurements": {"summary": "The valence offsets were compared with published measurements on 103 pairs, whatever face was measured, and the conduction offsets on 40, many of them derived from measured gaps. They were 0.91 and 0.93 eV off (root mean square). Half of the valence offsets were within 0.38 eV, but 19 missed by over 1 eV, and the worst by 3.9 eV. Sorted afterwards, those with a face that is said to be made neutral by a partly filled plane, or with a warning of a field, did no better than predicting no change, and those with a gap of over 6 eV were about 1.2 eV off. The work and the dipole are unchecked. About a fifth of the library was added after this comparison: most of its magnets, ordered alloys and semimetals, every crystal of over 24 atoms, and those with Pr, Nd or a noble gas.", "properties": {"valence offset": {"bar": "missed, with a mean error in a change of 0.92 eV, against a bar of 0.35 and 1.76 for predicting no change", "least_change_taken_as_resolved": "0.95 eV"}, "conduction offset": {"bar": "missed, with a mean error in a change of 0.70 eV, against a bar of 0.35 and 1.42 for predicting no change", "least_change_taken_as_resolved": "0.95 eV"}}}, "known_limit": "Where our DFT code holds a lanthanide's 4f shell in the core, it uses pslibrary's PAW files with an added f projector. That projector was set by agreement with VASP, so a repeat in VASP isn't wholly independent.", "warnings": ["The 4f electrons of Ho are held in the core, as for a trivalent atom, by pslibrary's PAW files with an added f projector that was set by agreement with VASP.", "Only those faces of Ho₂O₃ that have small cells were tried, so it may have one of lower energy.", "Nothing tests how far the two crystals would react in time, or whether this interface could be grown. Other faces, endings or oxygen contents can give very different values."], "caution": "Some of these results are doubtful; see the notes after them.", "substrate": {"formula": "Ho2O3", "space_group": "Ia-3", "lattice_lengths_A": [10.5, 10.5, 10.5], "face": "(100)", "cells_in_the_ending": 1, "outer_planes_before_relaxing": "O, Ho₂ at 1.3 Å, Ho₂ at 1.6 Å, O₇ at 2.5 Å (the cut goes through a plane of O₈, and leaves it partly filled, with O)", "on_the_relaxed_bare_face": "each element's outermost atom lies at a depth of 0.0 Å for O and 1.2 Å for Ho", "hse06_gap_eV": 5.54, "r2scan_rvv10_gap_without_spin_orbit_coupling_eV": 4.48, "spin_orbit_coupling_included": true, "bare_ionisation_energy_eV": 5.51, "bare_electron_affinity_eV": -0.03}, "film": {"formula": "Sc4C3", "space_group": "I-43d", "lattice_lengths_A": [7.194, 7.194, 7.194], "face": "(100)", "cells_in_the_ending": 1, "outer_planes_before_relaxing": "C, Sc₂ at 0.4 Å, C at 0.9 Å, Sc₂ at 1.4 Å (the cut goes through a plane of C₂, and leaves it partly filled, with C)", "on_the_relaxed_bare_face": "each element's outermost atom lies at a depth of 0.0 Å for Sc and 0.6 Å for C", "note": "The lattice lengths are the unstrained crystal's, and the bare levels the strained film's.", "hse06_gap_eV": 0.97, "r2scan_rvv10_gap_without_spin_orbit_coupling_eV": 0.53, "spin_orbit_coupling_included": false, "bare_ionisation_energy_eV": 3.04, "bare_electron_affinity_eV": 2.07}, "fit": "2 cells of Sc₄C₃(100) on 1 of Ho₂O₃(100), with [011] along [001], in 110.2 Å² and 342 atoms; the film is strained by +3.2% and +3.2% in the plane and −1.8% along its normal", "values": {"valence_offset_eV": 4.44, "conduction_offset_eV": -0.13, "work_of_separation_J_per_m2": 2.76, "shortest_distance_across_A": 2.01, "interface_dipole_eV": 1.97, "alignment": "between types I and II, as the two conduction edges are nearly level"}, "standard_errors": {"valence_offset_eV": 0.08, "conduction_offset_eV": 0.08, "interface_dipole_eV": 0.08}, "definitions": {"valence_offset_eV": "The film's valence edge less the substrate's.", "conduction_offset_eV": "The film's conduction edge less the substrate's.", "work_of_separation_J_per_m2": "The energy to part the interface into two relaxed slabs, with the film still strained.", "shortest_distance_across_A": "The shortest distance between an atom of the substrate and one of the film.", "interface_dipole_eV": "How far joining raises the film's levels against the substrate's, from where a common vacuum level puts them.", "standard_errors": "Rough allowances for tied endings, a field in a slab, charge in r²SCAN's bands or a semimetal's gap on the k-mesh. They aren't statistical, and leave out the method's own error."}, "search": ["the learned potential PET-MAD, with D3's dispersion, relaxed 96 placings of 2 pairs of endings, and has a work of separation of 2.77 J/m² for this one", "Ho₂O₃ ends, before relaxing and in one cell of its face, in O, Ho₂ at 1.3 Å, Ho₂ at 1.6 Å, O₇ at 2.5 Å (the cut goes through a plane of O₈, and leaves it partly filled, with O)", "Sc₄C₃ ends, before relaxing and in one cell of its face, in C, Sc₂ at 0.4 Å, C at 0.9 Å, Sc₂ at 1.4 Å (the cut goes through a plane of C₂, and leaves it partly filled, with C)", "the potential has no spin, and was given Y in place of Ho"], "other_endings": ["in the same DFT with Ho₂O₃ ending in O₂, Ho₂ at 1.3 Å, Ho₂ at 1.6 Å, O₆ at 2.4 Å (the cut goes through a plane of O₈, and leaves it partly filled, with O₂), which ranks 0.27 J/m² behind: valence offset +4.36 eV, conduction offset −0.21 eV, dipole −0.14 eV and work of separation 2.33 J/m², with a bare ionisation energy of 7.54 eV for Ho₂O₃ and Sc–O nearest across (its joined cell's furthest atom, of O, moved 2.45 Å; less sure, for states deep in a bare slab's gap, a rearranged joined cell, a rearranged bare slab and the start of a reaction or of mixing)"], "bonding": "shortest distance across 2.01 Å (Sc–O, the film's atom first); contacts within 1.17 times their covalent radii and 0.7 Å of both atoms' shortest: Sc–O 9.1 per nm² at 2.01–2.19 Å, C–Ho 6.3 per nm² at 2.27–2.93 Å", "structure": {"cell_A": [[10.5, 0.0, 0.0], [0.0, 10.5, 0.0], [0.0, 0.0, 60.48]], "symbols": "O Ho Ho Ho Ho O O O O O O O O O O O Ho Ho Ho Ho Ho Ho Ho Ho O O O O O O O O O O O O Ho Ho Ho Ho Ho Ho Ho Ho O O O O O O O O O O O O Ho Ho Ho Ho Ho Ho Ho Ho O O O O O O O O O O O O Ho Ho Ho Ho Ho Ho Ho Ho O O O O O O O O O O O O Ho Ho Ho Ho Ho Ho Ho Ho O O O O O O O O O O O O Ho Ho Ho Ho Ho Ho Ho Ho O O O O O O O O O O O O Ho Ho Ho Ho Ho Ho Ho Ho O O O O O O O O O O O Ho Ho Ho Ho O C Sc Sc C Sc Sc C C Sc Sc C Sc Sc C C Sc Sc C Sc Sc C C Sc Sc C Sc Sc C C Sc Sc C Sc Sc C C Sc Sc C Sc Sc C C Sc Sc C Sc Sc C C Sc Sc C Sc Sc C C Sc Sc C Sc Sc C C Sc Sc C Sc Sc C C Sc Sc C Sc Sc C C Sc Sc C Sc Sc C C Sc Sc C Sc Sc C C Sc Sc C Sc Sc C C Sc Sc C Sc Sc C C Sc Sc C Sc Sc C C Sc Sc C Sc Sc C C Sc Sc C Sc Sc C C Sc Sc C Sc Sc C C Sc Sc C Sc Sc C C Sc Sc C Sc Sc C C Sc Sc C Sc Sc C C Sc Sc C Sc Sc C C Sc Sc C Sc Sc C C Sc Sc C Sc Sc C C Sc Sc C Sc Sc C", "substrate_atoms": 160, "positions_from_the_learned_potential_A": [[3.68, 9.16, 7.44], [4.65, 7.75, 8.63], [0.56, 2.86, 8.67], [2.78, 10.31, 8.96], [7.86, 5.27, 9.18], [1.29, 8.96, 9.85], [9.24, 3.52, 9.42], [6.53, 6.98, 9.47], [3.99, 1.46, 9.78], [1.56, 4.1, 9.86], [3.67, 6.38, 9.88], [7.64, 0.22, 10.49], [6.63, 4.07, 10.34], [1.08, 1.26, 9.85], [9.12, 6.42, 10.37], [4.17, 9.14, 10.23], [7.7, 8.0, 11.18], [7.99, 2.4, 11.13], [2.75, 2.59, 11.18], [2.56, 7.81, 11.21], [5.39, 0.32, 11.13], [0.01, 4.96, 11.29], [0.02, 10.15, 11.17], [5.2, 5.53, 11.24], [9.55, 1.26, 12.34], [4.12, 3.95, 12.27], [6.27, 9.22, 12.4], [1.1, 6.51, 12.33], [3.7, 1.12, 12.6], [1.53, 9.4, 12.61], [6.83, 6.46, 12.54], [8.92, 4.05, 12.56], [3.95, 6.79, 12.74], [6.56, 1.65, 12.68], [9.21, 8.88, 12.54], [1.3, 3.64, 12.69], [2.62, 5.22, 13.56], [7.87, 0.0, 13.47], [10.2, 2.64, 13.88], [0.3, 7.9, 13.87], [5.54, 7.85, 13.9], [4.94, 2.59, 13.86], [7.87, 5.25, 14.23], [2.62, 0.0, 14.23], [6.51, 3.66, 15.03], [3.98, 8.91, 15.03], [1.26, 1.59, 15.03], [9.23, 6.84, 15.03], [6.84, 9.36, 15.16], [8.91, 1.14, 15.16], [3.66, 4.11, 15.16], [1.59, 6.39, 15.16], [1.14, 9.23, 15.49], [6.39, 6.51, 15.49], [4.11, 1.26, 15.49], [9.36, 3.98, 15.49], [2.62, 2.62, 16.52], [2.62, 7.87, 16.52], [7.87, 7.87, 16.52], [7.87, 2.62, 16.52], [0.0, 5.59, 16.52], [5.25, 10.16, 16.52], [5.25, 4.91, 16.52], [0.0, 0.34, 16.52], [4.11, 6.51, 17.55], [9.36, 9.23, 17.55], [1.14, 3.98, 17.55], [6.39, 1.26, 17.55], [8.91, 6.39, 17.88], [6.84, 4.11, 17.88], [1.59, 1.14, 17.88], [3.66, 9.36, 17.88], [9.23, 1.59, 18.0], [1.26, 6.84, 18.0], [3.98, 3.66, 18.0], [6.51, 8.91, 18.0], [7.87, 0.0, 18.8], [2.62, 5.25, 18.8], [4.91, 7.87, 19.14], [5.59, 2.62, 19.14], [0.34, 2.62, 19.14], [10.16, 7.87, 19.14], [2.62, 0.0, 19.48], [7.87, 5.25, 19.48], [1.26, 8.91, 20.28], [9.23, 3.66, 20.28], [6.51, 6.84, 20.28], [3.98, 1.59, 20.28], [1.59, 4.11, 20.41], [3.66, 6.39, 20.41], [8.91, 9.36, 20.41], [6.84, 1.14, 20.41], [6.39, 3.98, 20.74], [1.14, 1.26, 20.74], [9.36, 6.51, 20.74], [4.11, 9.23, 20.74], [7.87, 7.87, 21.77], [7.87, 2.62, 21.77], [2.62, 2.62, 21.77], [2.62, 7.87, 21.77], [5.25, 0.34, 21.77], [0.0, 4.91, 21.77], [0.0, 10.16, 21.77], [5.25, 5.59, 21.77], [9.36, 1.26, 22.8], [4.11, 3.98, 22.8], [6.39, 9.23, 22.8], [1.14, 6.51, 22.8], [3.66, 1.14, 23.13], [1.59, 9.36, 23.13], [6.84, 6.39, 23.13], [8.91, 4.11, 23.13], [3.98, 6.84, 23.25], [6.51, 1.59, 23.25], [9.23, 8.91, 23.25], [1.26, 3.66, 23.25], [2.63, 5.21, 24.05], [7.87, 0.01, 24.05], [10.2, 2.6, 24.36], [0.31, 7.85, 24.36], [5.57, 7.9, 24.41], [4.92, 2.62, 24.41], [7.87, 5.27, 24.71], [2.66, 10.47, 24.76], [6.51, 3.69, 25.57], [4.01, 8.92, 25.77], [1.3, 1.55, 25.61], [9.22, 6.86, 25.58], [6.81, 9.43, 25.73], [8.94, 1.12, 25.65], [3.62, 4.07, 25.75], [1.54, 6.28, 25.67], [1.16, 9.15, 26.02], [6.36, 6.56, 26.02], [4.14, 1.25, 26.09], [9.41, 3.98, 25.93], [2.63, 2.54, 27.14], [2.61, 7.65, 26.92], [7.85, 7.93, 27.05], [7.96, 2.68, 26.98], [10.42, 5.5, 27.07], [5.3, 10.22, 27.21], [5.24, 4.95, 27.08], [0.0, 0.27, 27.01], [3.96, 6.41, 28.09], [9.35, 9.28, 28.32], [1.08, 3.84, 28.36], [6.65, 1.26, 28.03], [8.77, 6.39, 28.27], [6.86, 4.12, 28.48], [1.58, 0.95, 28.53], [9.42, 1.7, 28.32], [1.25, 6.76, 28.44], [3.96, 3.6, 28.64], [6.52, 8.91, 28.64], [7.97, 0.15, 29.4], [2.56, 5.2, 29.35], [5.59, 2.54, 29.55], [10.34, 7.72, 29.66], [9.11, 1.54, 30.79], [0.51, 9.35, 52.57], [5.2, 6.08, 53.04], [3.97, 2.56, 52.53], [1.75, 1.86, 52.19], [0.17, 3.36, 51.58], [2.63, 10.27, 51.92], [3.79, 7.02, 51.39], [10.09, 5.94, 51.58], [2.48, 5.23, 50.97], [1.02, 7.9, 51.0], [4.09, 3.83, 50.27], [5.4, 5.61, 50.05], [2.71, 2.17, 49.91], [0.96, 3.54, 49.56], [2.19, 9.81, 49.73], [10.18, 5.41, 49.36], [3.42, 7.87, 49.28], [1.57, 6.62, 48.9], [5.41, 3.1, 48.22], [2.78, 4.79, 48.18], [3.62, 1.79, 47.83], [4.71, 6.01, 47.9], [7.57, 5.21, 47.56], [0.65, 2.65, 47.55], [9.36, 3.93, 47.01], [0.14, 5.72, 46.45], [2.84, 7.39, 46.45], [0.94, 8.63, 46.12], [2.03, 4.47, 46.12], [4.95, 5.27, 45.78], [3.28, 2.59, 45.78], [1.49, 1.3, 45.23], [0.21, 3.09, 44.68], [2.77, 10.01, 44.68], [3.56, 7.11, 44.35], [9.91, 6.0, 44.35], [2.32, 5.21, 44.02], [0.65, 7.9, 44.02], [4.11, 3.93, 43.47], [5.39, 5.72, 42.91], [2.84, 2.14, 42.92], [0.94, 3.38, 42.58], [2.03, 9.72, 42.58], [10.2, 5.27, 42.25], [3.28, 7.84, 42.25], [1.49, 6.55, 41.7], [5.46, 3.09, 41.14], [2.77, 4.76, 41.15], [3.56, 1.86, 40.82], [4.66, 6.0, 40.81], [7.57, 5.21, 40.49], [0.65, 2.65, 40.49], [9.36, 3.93, 39.94], [0.14, 5.72, 39.38], [2.84, 7.39, 39.38], [0.94, 8.63, 39.05], [2.03, 4.47, 39.05], [4.95, 5.27, 38.71], [3.28, 2.59, 38.72], [1.49, 1.3, 38.16], [0.21, 3.09, 37.61], [2.77, 10.01, 37.61], [3.56, 7.11, 37.28], [9.91, 6.0, 37.28], [2.32, 5.21, 36.96], [0.65, 7.9, 36.95], [4.11, 3.93, 36.41], [5.39, 5.72, 35.85], [2.84, 2.14, 35.85], [1.01, 3.42, 35.56], [2.02, 9.74, 35.51], [10.19, 5.27, 35.17], [3.29, 7.85, 35.19], [1.51, 6.59, 34.55], [5.46, 3.07, 34.11], [2.78, 4.81, 34.1], [3.56, 1.88, 33.78], [4.59, 6.07, 33.87], [7.68, 5.2, 33.34], [0.62, 2.57, 33.45], [9.38, 3.85, 33.23], [0.17, 5.54, 32.34], [2.73, 7.43, 32.36], [0.87, 8.64, 31.84], [2.57, 4.93, 31.79], [4.93, 5.25, 31.86], [3.21, 2.69, 31.77], [1.47, 1.41, 31.47], [0.29, 2.33, 29.67], [2.47, 0.03, 30.15], [9.33, 6.08, 30.91], [5.76, 4.1, 52.57], [10.45, 0.83, 53.04], [9.22, 7.81, 52.53], [7.0, 7.11, 52.19], [5.42, 8.61, 51.58], [7.88, 5.02, 51.92], [9.04, 1.77, 51.39], [4.84, 0.69, 51.58], [7.73, 10.48, 50.97], [6.27, 2.65, 51.0], [9.34, 9.08, 50.27], [0.15, 0.36, 50.05], [7.96, 7.42, 49.91], [6.21, 8.79, 49.56], [7.44, 4.56, 49.73], [4.93, 0.16, 49.36], [8.67, 2.62, 49.28], [6.82, 1.37, 48.9], [0.16, 8.35, 48.22], [8.03, 10.04, 48.18], [8.87, 7.04, 47.83], [9.96, 0.76, 47.9], [2.32, 10.46, 47.56], [5.9, 7.9, 47.55], [4.11, 9.18, 47.01], [5.39, 0.47, 46.45], [8.09, 2.14, 46.45], [6.19, 3.38, 46.12], [7.28, 9.72, 46.12], [10.2, 0.02, 45.78], [8.53, 7.84, 45.78], [6.74, 6.55, 45.23], [5.46, 8.34, 44.68], [8.02, 4.76, 44.68], [8.81, 1.86, 44.35], [4.66, 0.75, 44.35], [7.57, 10.46, 44.02], [5.9, 2.65, 44.02], [9.36, 9.18, 43.47], [0.14, 0.47, 42.91], [8.09, 7.39, 42.92], [6.19, 8.63, 42.58], [7.28, 4.47, 42.58], [4.95, 0.02, 42.25], [8.53, 2.59, 42.25], [6.74, 1.3, 41.7], [0.21, 8.34, 41.14], [8.02, 10.01, 41.15], [8.81, 7.11, 40.82], [9.91, 0.75, 40.81], [2.32, 10.46, 40.49], [5.9, 7.9, 40.49], [4.11, 9.18, 39.94], [5.39, 0.47, 39.38], [8.09, 2.14, 39.38], [6.19, 3.38, 39.05], [7.28, 9.72, 39.05], [10.2, 0.02, 38.71], [8.53, 7.84, 38.72], [6.74, 6.55, 38.16], [5.46, 8.34, 37.61], [8.02, 4.76, 37.61], [8.81, 1.86, 37.28], [4.66, 0.75, 37.28], [7.57, 10.46, 36.96], [5.9, 2.65, 36.95], [9.36, 9.18, 36.41], [0.14, 0.47, 35.85], [8.09, 7.39, 35.85], [6.22, 8.68, 35.53], [7.25, 4.48, 35.52], [4.93, 0.02, 35.16], [8.54, 2.61, 35.19], [6.72, 1.33, 34.65], [0.21, 8.34, 34.06], [7.93, 10.07, 34.07], [8.93, 6.99, 33.89], [9.8, 0.81, 33.85], [2.35, 10.49, 33.35], [5.8, 7.87, 33.4], [4.08, 9.17, 32.98], [5.36, 0.52, 32.2], [8.05, 2.25, 32.33], [5.95, 3.19, 31.91], [7.35, 9.82, 31.85], [10.17, 0.09, 31.85], [8.38, 7.73, 31.92], [6.39, 6.78, 31.32], [5.68, 8.69, 30.44], [7.67, 5.57, 29.8], [4.59, 0.38, 30.14]], "relaxed_positions_A": [[3.68, 9.16, 7.44], [4.65, 7.75, 8.63], [0.56, 2.86, 8.67], [2.78, 10.31, 8.96], [7.86, 5.27, 9.18], [1.29, 8.96, 9.85], [9.24, 3.52, 9.42], [6.53, 6.98, 9.47], [3.99, 1.46, 9.78], [1.56, 4.1, 9.86], [3.67, 6.38, 9.88], [7.64, 0.22, 10.49], [6.63, 4.07, 10.34], [1.08, 1.26, 9.85], [9.12, 6.42, 10.37], [4.17, 9.14, 10.23], [7.7, 8.0, 11.18], [7.99, 2.4, 11.13], [2.75, 2.59, 11.18], [2.56, 7.81, 11.21], [5.39, 0.32, 11.13], [0.01, 4.96, 11.29], [0.02, 10.15, 11.17], [5.2, 5.53, 11.24], [9.55, 1.26, 12.34], [4.12, 3.95, 12.27], [6.27, 9.22, 12.4], [1.1, 6.51, 12.33], [3.7, 1.12, 12.6], [1.53, 9.4, 12.61], [6.83, 6.46, 12.54], [8.92, 4.05, 12.56], [3.95, 6.79, 12.74], [6.56, 1.65, 12.68], [9.21, 8.88, 12.54], [1.3, 3.64, 12.69], [2.62, 5.22, 13.56], [7.87, 0.0, 13.47], [10.2, 2.64, 13.88], [0.3, 7.9, 13.87], [5.54, 7.85, 13.9], [4.94, 2.59, 13.86], [7.87, 5.25, 14.23], [2.62, 0.0, 14.23], [6.51, 3.66, 15.03], [3.98, 8.91, 15.03], [1.26, 1.59, 15.03], [9.23, 6.84, 15.03], [6.84, 9.36, 15.16], [8.91, 1.14, 15.16], [3.66, 4.11, 15.16], [1.59, 6.39, 15.16], [1.14, 9.23, 15.49], [6.39, 6.51, 15.49], [4.11, 1.26, 15.49], [9.36, 3.98, 15.49], [2.62, 2.62, 16.52], [2.62, 7.87, 16.52], [7.87, 7.87, 16.52], [7.87, 2.62, 16.52], [0.0, 5.59, 16.52], [5.25, 10.16, 16.52], [5.25, 4.91, 16.52], [0.0, 0.34, 16.52], [4.11, 6.51, 17.55], [9.36, 9.23, 17.55], [1.14, 3.98, 17.55], [6.39, 1.26, 17.55], [8.91, 6.39, 17.88], [6.84, 4.11, 17.88], [1.59, 1.14, 17.88], [3.66, 9.36, 17.88], [9.23, 1.59, 18.0], [1.26, 6.84, 18.0], [3.98, 3.66, 18.0], [6.51, 8.91, 18.0], [7.87, 0.0, 18.8], [2.62, 5.25, 18.8], [4.91, 7.87, 19.14], [5.59, 2.62, 19.14], [0.34, 2.62, 19.14], [10.16, 7.87, 19.14], [2.62, 0.0, 19.48], [7.87, 5.25, 19.48], [1.26, 8.91, 20.28], [9.23, 3.66, 20.28], [6.51, 6.84, 20.28], [3.98, 1.59, 20.28], [1.59, 4.11, 20.41], [3.66, 6.39, 20.41], [8.91, 9.36, 20.41], [6.84, 1.14, 20.41], [6.39, 3.98, 20.74], [1.14, 1.26, 20.74], [9.36, 6.51, 20.74], [4.11, 9.23, 20.74], [7.87, 7.87, 21.77], [7.87, 2.62, 21.77], [2.62, 2.62, 21.77], [2.62, 7.87, 21.77], [5.25, 0.34, 21.77], [0.0, 4.91, 21.77], [0.0, 10.16, 21.77], [5.25, 5.59, 21.77], [9.36, 1.26, 22.8], [4.11, 3.98, 22.8], [6.39, 9.23, 22.8], [1.14, 6.51, 22.8], [3.66, 1.14, 23.13], [1.59, 9.36, 23.13], [6.84, 6.39, 23.13], [8.91, 4.11, 23.13], [3.98, 6.84, 23.25], [6.51, 1.59, 23.25], [9.23, 8.91, 23.25], [1.26, 3.66, 23.25], [2.63, 5.21, 24.04], [7.86, 0.01, 24.04], [10.19, 2.6, 24.36], [0.33, 7.86, 24.36], [5.58, 7.9, 24.42], [4.91, 2.62, 24.42], [7.87, 5.28, 24.71], [2.66, 10.47, 24.76], [6.51, 3.7, 25.52], [4.02, 8.93, 25.73], [1.3, 1.55, 25.56], [9.24, 6.86, 25.52], [6.81, 9.43, 25.68], [8.93, 1.13, 25.6], [3.62, 4.06, 25.71], [1.56, 6.32, 25.64], [1.17, 9.16, 25.97], [6.38, 6.55, 25.99], [4.14, 1.25, 26.05], [9.41, 3.99, 25.9], [2.62, 2.54, 27.11], [2.61, 7.67, 26.91], [7.87, 7.94, 27.0], [7.96, 2.69, 26.95], [10.43, 5.52, 27.03], [5.31, 10.22, 27.19], [5.24, 4.94, 27.05], [-0.0, 0.29, 26.96], [3.95, 6.39, 28.02], [9.36, 9.29, 28.23], [1.1, 3.86, 28.26], [6.67, 1.25, 27.95], [8.77, 6.38, 28.18], [6.84, 4.08, 28.4], [1.56, 0.96, 28.44], [9.41, 1.71, 28.24], [1.25, 6.79, 28.39], [3.96, 3.6, 28.57], [6.57, 8.92, 28.53], [7.99, 0.15, 29.31], [2.55, 5.2, 29.26], [5.57, 2.51, 29.46], [10.35, 7.74, 29.6], [9.11, 1.55, 30.71], [0.51, 9.35, 52.52], [5.19, 6.08, 52.99], [3.96, 2.55, 52.49], [1.75, 1.85, 52.14], [0.16, 3.35, 51.53], [2.62, 10.26, 51.87], [3.78, 7.02, 51.35], [10.08, 5.94, 51.54], [2.47, 5.23, 50.92], [1.02, 7.9, 50.96], [4.09, 3.83, 50.22], [5.39, 5.61, 50.0], [2.7, 2.17, 49.86], [0.95, 3.54, 49.52], [2.18, 9.8, 49.69], [10.17, 5.4, 49.31], [3.41, 7.87, 49.23], [1.56, 6.62, 48.85], [5.4, 3.09, 48.17], [2.77, 4.78, 48.13], [3.61, 1.78, 47.79], [4.7, 6.0, 47.85], [7.56, 5.21, 47.51], [0.64, 2.65, 47.5], [9.35, 3.93, 46.96], [0.13, 5.71, 46.4], [2.83, 7.39, 46.4], [0.93, 8.62, 46.07], [2.02, 4.47, 46.07], [4.94, 5.27, 45.73], [3.27, 2.58, 45.74], [1.48, 1.3, 45.18], [0.2, 3.09, 44.63], [2.76, 10.01, 44.63], [3.55, 7.1, 44.3], [9.91, 6.0, 44.3], [2.31, 5.21, 43.97], [0.64, 7.9, 43.97], [4.1, 3.93, 43.43], [5.38, 5.71, 42.86], [2.83, 2.14, 42.87], [0.93, 3.37, 42.54], [2.02, 9.72, 42.53], [10.19, 5.27, 42.2], [3.27, 7.83, 42.2], [1.48, 6.55, 41.65], [5.45, 3.09, 41.1], [2.76, 4.76, 41.1], [3.55, 1.85, 40.77], [4.66, 6.0, 40.76], [7.56, 5.21, 40.44], [0.64, 2.65, 40.44], [9.35, 3.93, 39.89], [0.13, 5.71, 39.33], [2.83, 7.39, 39.33], [0.93, 8.62, 39.0], [2.02, 4.47, 39.0], [4.94, 5.27, 38.67], [3.27, 2.58, 38.67], [1.48, 1.3, 38.11], [0.2, 3.09, 37.56], [2.76, 10.01, 37.56], [3.55, 7.1, 37.24], [9.91, 6.0, 37.23], [2.31, 5.21, 36.91], [0.64, 7.9, 36.9], [4.1, 3.93, 36.36], [5.38, 5.71, 35.8], [2.83, 2.14, 35.8], [0.99, 3.41, 35.49], [2.03, 9.75, 35.45], [10.2, 5.26, 35.11], [3.27, 7.86, 35.13], [1.5, 6.6, 34.42], [5.43, 3.06, 34.03], [2.79, 4.81, 34.03], [3.52, 1.9, 33.7], [4.64, 6.0, 33.79], [7.66, 5.22, 33.31], [0.57, 2.54, 33.4], [9.34, 3.84, 33.19], [0.15, 5.51, 32.25], [2.7, 7.42, 32.31], [0.86, 8.64, 31.71], [2.59, 4.95, 31.68], [4.94, 5.23, 31.77], [3.19, 2.7, 31.69], [1.46, 1.41, 31.37], [0.29, 2.32, 29.6], [2.43, 0.03, 30.08], [9.35, 6.1, 30.81], [5.76, 4.1, 52.52], [10.44, 0.83, 52.99], [9.21, 7.8, 52.49], [7.0, 7.1, 52.14], [5.41, 8.6, 51.53], [7.87, 5.01, 51.87], [9.03, 1.77, 51.35], [4.83, 0.69, 51.54], [7.72, 10.48, 50.92], [6.27, 2.65, 50.96], [9.34, 9.08, 50.22], [0.14, 0.36, 50.0], [7.95, 7.42, 49.86], [6.2, 8.79, 49.52], [7.43, 4.55, 49.69], [4.92, 0.15, 49.31], [8.66, 2.62, 49.23], [6.81, 1.37, 48.85], [0.16, 8.34, 48.17], [8.02, 10.03, 48.13], [8.86, 7.03, 47.79], [9.95, 0.75, 47.85], [2.31, 10.46, 47.51], [5.89, 7.9, 47.5], [4.1, 9.18, 46.96], [5.38, 0.46, 46.4], [8.08, 2.14, 46.4], [6.18, 3.37, 46.07], [7.27, 9.72, 46.07], [10.19, 0.02, 45.73], [8.52, 7.83, 45.74], [6.73, 6.55, 45.18], [5.45, 8.34, 44.63], [8.01, 4.76, 44.63], [8.8, 1.85, 44.3], [4.66, 0.75, 44.3], [7.56, 10.46, 43.97], [5.89, 2.65, 43.97], [9.35, 9.18, 43.43], [0.13, 0.46, 42.86], [8.08, 7.39, 42.87], [6.18, 8.62, 42.54], [7.27, 4.47, 42.53], [4.94, 0.02, 42.2], [8.52, 2.58, 42.2], [6.73, 1.3, 41.65], [0.2, 8.34, 41.1], [8.01, 10.01, 41.1], [8.8, 7.1, 40.77], [9.91, 0.75, 40.76], [2.31, 10.46, 40.44], [5.89, 7.9, 40.44], [4.1, 9.18, 39.89], [5.38, 0.46, 39.33], [8.08, 2.14, 39.33], [6.18, 3.37, 39.0], [7.27, 9.72, 39.0], [10.19, 0.02, 38.67], [8.52, 7.83, 38.67], [6.73, 6.55, 38.11], [5.45, 8.34, 37.56], [8.01, 4.76, 37.56], [8.8, 1.85, 37.24], [4.66, 0.75, 37.23], [7.56, 10.46, 36.91], [5.89, 2.65, 36.9], [9.35, 9.18, 36.36], [0.13, 0.46, 35.8], [8.08, 7.39, 35.8], [6.2, 8.66, 35.46], [7.25, 4.48, 35.47], [4.93, 0.01, 35.1], [8.5, 2.61, 35.13], [6.71, 1.31, 34.53], [0.19, 8.35, 33.98], [7.92, 10.04, 34.0], [8.88, 7.04, 33.81], [9.84, 0.73, 33.77], [2.35, 10.5, 33.3], [5.77, 7.85, 33.34], [4.07, 9.16, 32.95], [5.32, 0.47, 32.11], [8.01, 2.23, 32.25], [5.89, 3.11, 31.78], [7.36, 9.81, 31.75], [10.16, 0.09, 31.75], [8.36, 7.73, 31.83], [6.4, 6.76, 31.23], [5.72, 8.68, 30.34], [7.67, 5.56, 29.72], [4.59, 0.31, 29.97]], "largest_force_eV_per_A": 0.064}, "notes_on_the_results": {"warnings": ["The slab of Ho₂O₃ carries a field, by which its levels are put 0.53 eV lower at the interface than in its middle. The values are less sure for that.", "Alone, the slab of Ho₂O₃ has states deep in its gap, as a face that isn't fully reconstructed does. Its bare levels, the dipole and the work may therefore be far from a real surface's, and so may the line-up where the crystals hardly bond.", "Alone, the slab of Sc₄C₃ has states deep in its gap, as a face that isn't fully reconstructed does. Its bare levels, the dipole and the work may therefore be far from a real surface's, and so may the line-up where the crystals hardly bond.", "The joined cell has rearranged, moving an atom of O in Ho₂O₃ by 2.3 Å, and another search could end elsewhere.", "The crystals have begun to react or mix, and the values include that. These atoms have lost at least half of their shortest bonds to their own crystal, and are bonded to the other: 1 O of Ho₂O₃ (from Ho to Sc).", "Alone, the slab of Ho₂O₃ has rearranged, moving an atom of O by 2.1 Å. Its bare levels are that slab's, and the work is measured against it.", "Alone, the slab of Sc₄C₃ has rearranged, moving an atom of C by 2.2 Å. Its bare levels are that slab's, and the work is measured against it."]}, "run_times": ["structure search with the learned potential PET-MAD and D3 (342 atoms): 2,218 s on 16 vCPUs (AMD EPYC).", "r²SCAN+rVV10 potentials and edges of a bulk crystal in our DFT code, 2 runs (14 to 40 atoms): 11 to 13 s each on 16 vCPUs (Intel Xeon).", "HSE06 band edges of a bulk crystal in our DFT code (40 atoms): 229 s on 60 vCPUs (Intel Xeon).", "HSE06 band edges of a bulk crystal in our DFT code (14 atoms): 14 s on 16 vCPUs (AMD EPYC).", "r²SCAN+rVV10 relaxation of a slab in our DFT code, 6 runs (160 to 342 atoms): 263 to 3,959 s each on 16 vCPUs (AMD EPYC, Intel Xeon).", "r²SCAN+rVV10 single point of a slab in our DFT code, 5 runs (160 to 342 atoms): 86 to 1,209 s each on 16 vCPUs (AMD EPYC)."]}